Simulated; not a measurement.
{"formula": "Mg2InSi", "space_group": "P2_1/m", "property": "orbital make-up of the electronic states", "method": {"name": "r²SCAN, with Löwdin's projections of the states", "program": "our DFT code", "known_error": "In our tests on 61 crystals, our DFT code and VASP agreed within 0.05 eV on a centre and 1 point on a share nine times in ten, but another choice of orbitals often changes a share by 10 to 60% of itself, and typically moves a centre by 0.1 eV, or by 0.3 for an early metal's d and 0.7 for a metal's p."}, "notes": ["Our DFT code projects the states on free atoms' orbitals, made orthogonal by Löwdin's method, and our own script averages over energy, so counts and shares are approximate.", "A shell's centre is the mean energy of the middle 80% of its filled states, over all its element's atoms, and its marks are the means around their 10% and 90% points. Its count includes its share of the bonds, so a formally empty shell has one too.", "Energies are from the Fermi level, and states are counted down to −17 eV. A shell may have gaps between its marks, so its centre is a mean and needn't be a level. Weight in a distant band can pull a mark far out, and the centre too.", "Densities of states are of both spins, and are converged to about 5%, except beside narrow peaks and in dips. Those at the Fermi level are averaged over about 0.1 eV, so beside a steep edge they take in its tail.", "The rest of the states lies in shells that aren't named, such as most elements' outer s, or in no orbital, as between the atoms. Most metals' empty p shells aren't projected on, so their neighbours' counts and shares take in part of that weight.", "These states are calculated without spin–orbit coupling, which would split In 5p."], "caution": "The crystal's structure or ground state is in some doubt; see the notes after the results.", "structure": {"cell": {"a": 5.856, "b": 4.085, "c": 7.211, "beta": 102.79}, "sites": [["Mg", "2e", 0.1034, 0.25, 0.3832], ["Mg", "2e", 0.7518, 0.25, 0.9304], ["In", "2e", 0.5726, 0.25, 0.3343], ["Si", "2e", 0.183, 0.25, 0.7973]], "relaxed_in": "r²SCAN", "starting_structure": "a guess, made by putting other elements into a known structure and scaling its cell"}, "values": {"filled_shells": {"In 5s": {"electrons_per_atom": 1.4, "centre_eV": -5.58, "lower_mark_eV": -9.4, "upper_mark_eV": -1.6}, "In 5p": {"electrons_per_atom": 2.6, "centre_eV": -3.45, "lower_mark_eV": -8.2, "upper_mark_eV": -0.6}, "Si 3p": {"electrons_per_atom": 3.8, "centre_eV": -2.97, "lower_mark_eV": -5.9, "upper_mark_eV": -1.1}}, "states_at_the_fermi_level_per_eV_per_atom": 0.26, "mean_states_per_eV_per_atom_in_ranges_from_the_fermi_level": {"−1.5 to 0 eV": 0.3, "−0.3 to 0 eV": 0.25, "0 to 0.3 eV": 0.28, "0 to 1.5 eV": 0.36}, "shares_at_the_fermi_level_percent": {"In 5p": 35, "Si 3p": 24, "In 5s": 9, "the rest": 32}, "states_at_the_fermi_level_per_eV_per_atom_of_its_element": {"In 5s": 0.093, "In 5p": 0.38, "Si 3p": 0.25}}, "ground_state": {"method": "r²SCAN", "program": "our DFT code", "energy_above_hull_meV_per_atom": 133, "magnetic_order": "none"}, "notes_on_the_results": {"notes": ["Within 1.5 eV of the Fermi level the density of states, per eV and atom and averaged over about 0.1 eV, is highest (0.44) at +1.10 eV. Within 1.5 eV of the Fermi level it is lowest (0.25) at −0.50 eV.", "The remaining notes are on the crystal's structure and ground state.", "The crystal's relaxation moved far from the starting structure."]}, "run_times": {"this_property": ["Our DFT code, r²SCAN single point with density of states (8 atoms, 270 k-points, 1,920-point k-mesh for the density of states): 21 s on 16 vCPUs (AMD EPYC)."]}}